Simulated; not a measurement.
{"material": "Ibam SiS₂(010) on I4/mcm AgAuF₄(100)", "family": "junctions of semiconductors and insulators", "design": {"substrate": "AgAuF4", "film": "SiS2", "fit": 1}, "method": "One abrupt interface between two stoichiometric slabs in vacuum, at 0 K, with the film strained to the substrate. Indices are on the axes of each space group's standard setting. Each crystal was relaxed beforehand in r²SCAN+rVV10 in VASP. The learned potential PET-MAD ranked its faces and endings, and with D3 chose the arrangement, and but for magnetic metals and some other magnets set the film's thinning and inner displacements and each slab's far face, which DFT holds as they are. r²SCAN+rVV10 in our DFT code (PAW, 480 eV, dipole correction) relaxed up to 6 Å on each side of the interface, and the same atoms of each slab alone, for up to three pairs of endings. The values are those of the pair with the highest work of separation less the cost of its two cuts, which is the potential's less what the bare slabs gain in DFT. Band edges are those of the unstrained bulk crystals in HSE06, plus any spin–orbit shift from r²SCAN in VASP, lined up by the atoms' potentials in each slab's middle, and followed to the interface along any field there.", "check_against_measurements": {"summary": "The valence offsets were compared with published measurements on 103 pairs, whatever face was measured, and the conduction offsets on 40, many of them derived from measured gaps. They were 0.91 and 0.93 eV off (root mean square). Half of the valence offsets were within 0.38 eV, but 19 missed by over 1 eV, and the worst by 3.9 eV. Sorted afterwards, those with a face that is said to be made neutral by a partly filled plane, or with a warning of a field, did no better than predicting no change, and those with a gap of over 6 eV were about 1.2 eV off. The work and the dipole are unchecked. About a fifth of the library was added after this comparison: most of its magnets, ordered alloys and semimetals, every crystal of over 24 atoms, and those with Pr, Nd or a noble gas.", "properties": {"valence offset": {"bar": "missed, with a mean error in a change of 0.92 eV, against a bar of 0.35 and 1.76 for predicting no change", "least_change_taken_as_resolved": "0.95 eV"}, "conduction offset": {"bar": "missed, with a mean error in a change of 0.70 eV, against a bar of 0.35 and 1.42 for predicting no change", "least_change_taken_as_resolved": "0.95 eV"}}}, "known_limit": "Our DFT code often warns that a k-mesh, which is shifted off Γ, lacks the crystal's symmetry. For 107 bulk crystals with that warning, the HSE06 gaps were within 0.1 eV of VASP's. Its effect on the slabs is untested.", "warnings": ["Nothing tests how far the two crystals would react in time, or whether this interface could be grown. Other faces, endings or oxygen contents can give very different values."], "substrate": {"formula": "AgAuF4", "space_group": "I4/mcm", "lattice_lengths_A": [5.623, 5.623, 10.803], "face": "(100)", "cells_in_the_ending": 1, "outer_planes_before_relaxing": "F₄, Ag₂Au₂ at 1.0 Å, F₄ at 2.0 Å, F₄ at 2.8 Å", "on_the_relaxed_bare_face": "each element's outermost atom lies at a depth of 0.0 Å for F, 0.9 Å for Au and 1.0 Å for Ag", "hse06_gap_eV": 2.3, "r2scan_rvv10_gap_without_spin_orbit_coupling_eV": 1.03, "spin_orbit_coupling_included": true, "bare_ionisation_energy_eV": 7.97, "bare_electron_affinity_eV": 5.67}, "film": {"formula": "SiS2", "space_group": "Ibam", "lattice_lengths_A": [5.58, 9.494, 5.525], "face": "(010)", "cells_in_the_ending": 1, "outer_planes_before_relaxing": "S₂, Si₂ at 1.1 Å, S₂ at 2.3 Å", "on_the_relaxed_bare_face": "each element's outermost atom lies at a depth of 0.0 Å for S and 1.2 Å for Si", "note": "The lattice lengths are the unstrained crystal's, and the bare levels the strained film's.", "hse06_gap_eV": 3.88, "r2scan_rvv10_gap_without_spin_orbit_coupling_eV": 3.13, "spin_orbit_coupling_included": false, "bare_ionisation_energy_eV": 6.85, "bare_electron_affinity_eV": 2.97}, "fit": "2 cells of SiS₂(010) on 1 of AgAuF₄(100), with [100] along [010], in 60.7 Å² and 144 atoms; the film is strained by +0.8% and −2.2% in the plane and +0.8% along its normal", "values": {"valence_offset_eV": 0.27, "conduction_offset_eV": 1.84, "work_of_separation_J_per_m2": 0.28, "shortest_distance_across_A": 2.81, "interface_dipole_eV": -0.86, "alignment": "staggered (type II), with the lower conduction edge in AgAuF₄ and the higher valence edge in SiS₂"}, "standard_errors": {}, "definitions": {"valence_offset_eV": "The film's valence edge less the substrate's.", "conduction_offset_eV": "The film's conduction edge less the substrate's.", "work_of_separation_J_per_m2": "The energy to part the interface into two relaxed slabs, with the film still strained.", "shortest_distance_across_A": "The shortest distance between an atom of the substrate and one of the film.", "interface_dipole_eV": "How far joining raises the film's levels against the substrate's, from where a common vacuum level puts them."}, "search": ["the learned potential PET-MAD, with D3's dispersion, relaxed 32 placings, and has a work of separation of 0.30 J/m² for this one", "AgAuF₄ ends, before relaxing and in one cell of its face, in F₄, Ag₂Au₂ at 1.0 Å, F₄ at 2.0 Å, F₄ at 2.8 Å", "SiS₂ ends, before relaxing and in one cell of its face, in S₂, Si₂ at 1.1 Å, S₂ at 2.3 Å"], "other_endings": [], "bonding": "shortest distance across 2.81 Å (S–F, the film's atom first); contacts within 1.17 times their covalent radii and 0.7 Å of both atoms' shortest: S–Ag 3.3 per nm² at 2.88 Å", "structure": {"cell_A": [[5.623, 0.0, 0.0], [0.0, 10.803, 0.0], [0.0, 0.0, 53.76]], "symbols": "F F F F Ag Ag Au Au F F F F F F F F Ag Ag Au Au F F F F F F F F Ag Ag Au Au F F F F F F F F Ag Ag Au Au F F F F F F F F Ag Ag Au Au F F F F F F F F Ag Ag Au Au F F F F F F F F Ag Ag Au Au F F F F F F F F Ag Ag Au Au F F F F S S Si Si S S S S Si Si S S S S Si Si S S S S Si Si S S S S Si Si S S S S Si Si S S S S Si Si S S S S Si Si S S", "substrate_atoms": 96, "positions_from_the_learned_potential_A": [[1.2, 6.76, 6.54], [4.45, 9.42, 6.54], [1.19, 4.03, 6.54], [4.43, 1.35, 6.54], [2.81, 2.69, 7.51], [2.81, 8.1, 7.52], [0.16, 5.4, 7.43], [5.47, 10.8, 7.43], [4.7, 4.04, 8.34], [0.91, 1.36, 8.34], [4.72, 6.76, 8.34], [0.93, 9.44, 8.35], [3.75, 1.38, 9.39], [1.87, 4.01, 9.4], [3.76, 9.42, 9.4], [1.87, 6.78, 9.4], [0.0, 8.1, 10.3], [5.62, 2.7, 10.31], [2.78, 10.8, 10.36], [2.85, 5.4, 10.36], [1.8, 9.42, 11.33], [3.82, 6.78, 11.33], [1.8, 1.38, 11.33], [3.82, 4.02, 11.33], [0.98, 6.78, 12.23], [4.64, 9.42, 12.23], [0.98, 4.02, 12.23], [4.64, 1.38, 12.23], [2.81, 2.7, 13.21], [2.81, 8.1, 13.21], [5.62, 5.4, 13.21], [5.62, 0.0, 13.21], [4.64, 4.02, 14.2], [0.98, 1.38, 14.2], [4.64, 6.78, 14.2], [0.98, 9.42, 14.2], [3.79, 1.38, 15.04], [1.83, 4.02, 15.04], [3.79, 9.42, 15.04], [1.83, 6.78, 15.04], [5.62, 8.1, 16.03], [5.62, 2.7, 16.03], [2.81, 0.0, 16.03], [2.81, 5.4, 16.03], [1.83, 9.42, 17.01], [3.79, 6.78, 17.01], [1.83, 1.38, 17.01], [3.79, 4.02, 17.01], [0.98, 6.78, 17.85], [4.64, 9.42, 17.85], [0.98, 4.02, 17.85], [4.64, 1.38, 17.85], [2.81, 2.7, 18.84], [2.81, 8.1, 18.84], [5.62, 5.4, 18.84], [5.62, 0.0, 18.84], [4.64, 4.02, 19.82], [0.98, 1.38, 19.82], [4.64, 6.78, 19.82], [0.98, 9.42, 19.82], [3.79, 1.38, 20.67], [1.83, 4.02, 20.67], [3.79, 9.42, 20.67], [1.83, 6.78, 20.67], [5.62, 8.1, 21.65], [5.62, 2.7, 21.65], [2.81, 0.0, 21.65], [2.81, 5.4, 21.65], [1.83, 9.42, 22.63], [3.79, 6.78, 22.63], [1.83, 1.38, 22.63], [3.79, 4.02, 22.63], [0.99, 6.77, 23.53], [4.65, 9.43, 23.54], [0.98, 4.02, 23.54], [4.64, 1.37, 23.53], [2.81, 2.7, 24.52], [2.81, 8.1, 24.53], [0.01, 5.4, 24.51], [5.61, 0.0, 24.52], [4.66, 4.03, 25.49], [0.95, 1.38, 25.51], [4.67, 6.79, 25.49], [0.96, 9.43, 25.51], [3.79, 1.37, 26.42], [1.81, 4.03, 26.46], [3.79, 9.43, 26.43], [1.82, 6.78, 26.46], [5.62, 8.1, 27.42], [5.61, 2.7, 27.42], [2.77, 0.0, 27.37], [2.84, 5.4, 27.38], [1.76, 9.46, 28.33], [3.86, 6.79, 28.27], [1.77, 1.36, 28.32], [3.84, 4.01, 28.28], [3.58, 2.69, 47.22], [1.26, 5.39, 47.22], [2.42, 6.74, 46.06], [2.42, 4.04, 46.06], [1.25, 2.69, 44.91], [3.59, 5.39, 44.91], [0.79, 5.39, 42.34], [4.06, 2.69, 42.33], [5.23, 4.04, 41.19], [5.23, 6.74, 41.19], [4.06, 5.39, 40.05], [0.79, 2.69, 40.06], [3.6, 2.69, 37.55], [1.24, 5.39, 37.55], [2.42, 6.74, 36.41], [2.42, 4.04, 36.41], [1.24, 2.69, 35.27], [3.6, 5.39, 35.27], [0.59, 5.4, 32.85], [4.18, 2.39, 32.67], [5.04, 4.05, 31.68], [5.05, 6.75, 31.68], [3.63, 5.4, 30.88], [0.65, 7.79, 30.25], [3.58, 8.1, 47.22], [1.26, 10.79, 47.22], [2.42, 1.34, 46.06], [2.42, 9.44, 46.06], [1.25, 8.09, 44.91], [3.59, 10.79, 44.91], [0.79, 10.8, 42.34], [4.06, 8.09, 42.33], [5.23, 9.44, 41.19], [5.23, 1.34, 41.19], [4.06, 10.79, 40.05], [0.79, 8.09, 40.06], [3.6, 8.1, 37.55], [1.24, 10.8, 37.55], [2.42, 1.34, 36.41], [2.42, 9.44, 36.41], [1.24, 8.09, 35.27], [3.6, 10.79, 35.27], [1.16, 0.0, 32.2], [4.19, 8.41, 32.67], [5.44, 9.44, 31.27], [5.44, 1.36, 31.27], [4.35, 10.8, 30.06], [0.65, 3.02, 30.25]], "relaxed_positions_A": [[1.2, 6.76, 6.54], [4.45, 9.42, 6.54], [1.19, 4.03, 6.54], [4.43, 1.35, 6.54], [2.81, 2.69, 7.51], [2.81, 8.1, 7.52], [0.16, 5.4, 7.43], [5.47, 10.8, 7.43], [4.7, 4.04, 8.34], [0.91, 1.36, 8.34], [4.72, 6.76, 8.34], [0.93, 9.44, 8.35], [3.75, 1.38, 9.39], [1.87, 4.01, 9.4], [3.76, 9.42, 9.4], [1.87, 6.78, 9.4], [0.0, 8.1, 10.3], [5.62, 2.7, 10.31], [2.78, 10.8, 10.36], [2.85, 5.4, 10.36], [1.8, 9.42, 11.33], [3.82, 6.78, 11.33], [1.8, 1.38, 11.33], [3.82, 4.02, 11.33], [0.98, 6.78, 12.23], [4.64, 9.42, 12.23], [0.98, 4.02, 12.23], [4.64, 1.38, 12.23], [2.81, 2.7, 13.21], [2.81, 8.1, 13.21], [5.62, 5.4, 13.21], [5.62, 0.0, 13.21], [4.64, 4.02, 14.2], [0.98, 1.38, 14.2], [4.64, 6.78, 14.2], [0.98, 9.42, 14.2], [3.79, 1.38, 15.04], [1.83, 4.02, 15.04], [3.79, 9.42, 15.04], [1.83, 6.78, 15.04], [5.62, 8.1, 16.03], [5.62, 2.7, 16.03], [2.81, 0.0, 16.03], [2.81, 5.4, 16.03], [1.83, 9.42, 17.01], [3.79, 6.78, 17.01], [1.83, 1.38, 17.01], [3.79, 4.02, 17.01], [0.98, 6.78, 17.85], [4.64, 9.42, 17.85], [0.98, 4.02, 17.85], [4.64, 1.38, 17.85], [2.81, 2.7, 18.84], [2.81, 8.1, 18.84], [5.62, 5.4, 18.84], [5.62, 0.0, 18.84], [4.64, 4.02, 19.82], [0.98, 1.38, 19.82], [4.64, 6.78, 19.82], [0.98, 9.42, 19.82], [3.79, 1.38, 20.67], [1.83, 4.02, 20.67], [3.79, 9.42, 20.67], [1.83, 6.78, 20.67], [5.62, 8.1, 21.65], [5.62, 2.7, 21.65], [2.81, 0.0, 21.65], [2.81, 5.4, 21.65], [1.83, 9.42, 22.63], [3.79, 6.78, 22.63], [1.83, 1.38, 22.63], [3.79, 4.02, 22.63], [0.98, 6.78, 23.52], [4.64, 9.43, 23.51], [0.98, 4.03, 23.52], [4.64, 1.38, 23.51], [2.81, 2.7, 24.5], [2.81, 8.1, 24.5], [0.01, 5.4, 24.5], [5.61, 0.0, 24.49], [4.66, 4.02, 25.47], [0.95, 1.39, 25.47], [4.66, 6.78, 25.47], [0.95, 9.42, 25.47], [3.81, 1.38, 26.37], [1.8, 4.02, 26.4], [3.81, 9.42, 26.37], [1.81, 6.78, 26.4], [5.62, 8.11, 27.42], [5.61, 2.69, 27.42], [2.77, 0.0, 27.28], [2.84, 5.4, 27.31], [1.75, 9.46, 28.22], [3.86, 6.8, 28.19], [1.75, 1.35, 28.22], [3.86, 4.01, 28.19], [3.6, 2.7, 47.12], [1.28, 5.4, 47.12], [2.44, 6.75, 45.96], [2.44, 4.05, 45.96], [1.27, 2.7, 44.81], [3.61, 5.4, 44.81], [0.8, 5.4, 42.24], [4.07, 2.7, 42.23], [5.25, 4.05, 41.1], [5.25, 6.75, 41.1], [4.07, 5.4, 39.96], [0.81, 2.7, 39.96], [3.61, 2.7, 37.45], [1.26, 5.4, 37.45], [2.44, 6.75, 36.31], [2.44, 4.05, 36.31], [1.26, 2.7, 35.17], [3.62, 5.4, 35.17], [0.61, 5.4, 32.79], [4.18, 2.4, 32.63], [5.05, 4.06, 31.63], [5.05, 6.75, 31.63], [3.64, 5.4, 30.83], [0.66, 7.79, 30.2], [3.6, 8.1, 47.12], [1.28, 10.8, 47.12], [2.44, 1.35, 45.96], [2.44, 9.45, 45.96], [1.27, 8.1, 44.81], [3.61, 10.8, 44.81], [0.8, 10.8, 42.24], [4.07, 8.1, 42.23], [5.25, 9.45, 41.1], [5.25, 1.35, 41.1], [4.07, 10.8, 39.96], [0.81, 8.1, 39.96], [3.61, 8.1, 37.45], [1.26, 10.8, 37.45], [2.44, 1.35, 36.31], [2.44, 9.45, 36.31], [1.26, 8.1, 35.17], [3.62, 10.8, 35.17], [1.15, 0.0, 32.19], [4.18, 8.4, 32.63], [5.43, 9.44, 31.24], [5.43, 1.36, 31.24], [4.34, 10.8, 30.02], [0.66, 3.01, 30.2]], "largest_force_eV_per_A": 0.017}, "run_times": ["structure search with the learned potential PET-MAD and D3 (144 atoms): 441 s on 16 vCPUs (AMD EPYC).", "r²SCAN+rVV10 potentials and edges of a bulk crystal in our DFT code, 2 runs (6 to 12 atoms): 4 to 5 s each on 16 vCPUs (AMD EPYC).", "HSE06 band edges of a bulk crystal in our DFT code, 2 runs (6 to 12 atoms): 7 to 8 s each on 16 vCPUs (AMD EPYC).", "r²SCAN+rVV10 relaxation of a slab in our DFT code, 3 runs (48 to 144 atoms): 27 to 828 s each on 16 vCPUs (AMD EPYC, Intel Xeon).", "r²SCAN+rVV10 single point of a slab in our DFT code, 3 runs (48 to 144 atoms): 31 to 188 s each on 16 vCPUs (Intel Xeon)."]}